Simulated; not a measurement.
{"formula": "La2AlSn2", "space_group": "Immm", "property": "plasma frequency and Fermi velocity", "method": {"name": "r²SCAN", "program": "The DFT code and BoltzTraP2 26.3.1", "known_error": "In our tests on 28 metals, its plasma frequencies missed the measured ones by 13% in the median and were mostly too high, most of all in the magnets Fe and FeSn, at 1.7 and 2.6 times the measured."}, "notes": ["BoltzTraP2 interpolated the bands from 677 irreducible k-points. The sums over the Fermi surface are at 300 K, without spin–orbit coupling. The plasma frequency is Drude's, unscreened. All electrons are taken to have one mean free path λ, which isn't calculated. Correlations that make electrons heavier are left out.", "These are the figures of the magnetic order that is given, and can change much with that order."], "caution": "The crystal's structure or ground state is in some doubt; see the notes after the results.", "values": {"plasma_frequency_eV": 3.24, "rms_fermi_velocity_1e5_m_per_s": 5.62, "resistivity_times_mean_free_path_1e-16_ohm_m2": 28.4, "lowest_plasma_frequency_eV": 2.26, "highest_plasma_frequency_eV": 4.39, "resistivity_times_mean_free_path_along_best_axis_1e-16_ohm_m2": 17.4, "resistivity_times_mean_free_path_along_worst_axis_1e-16_ohm_m2": 47.6, "spin_polarisation_of_current_percent": -10}, "structure": {"cell": {"a": 4.492, "b": 6.621, "c": 9.706}, "sites": [["La", "4i", 0, 0, 0.2901], ["Al", "2b", 0, 0.5, 0.5], ["Sn", "4g", 0, 0.2698, 0]], "relaxed_in": "r²SCAN", "starting_structure": "a guess, made by putting other elements into a structure that a learned potential had relaxed, and scaling its cell"}, "ground_state": {"method": "r²SCAN", "program": "dft", "energy_above_hull_meV_per_atom": 69, "magnetic_order": "ferromagnetic"}, "notes_on_the_results": {"notes": ["The plasma frequency is 4.39 eV along b, 2.68 along a and 2.26 along c, with a root mean square of 3.24.", "The resistivity times λ is 17.4 × 10⁻¹⁶ Ω m² along b, 36.8 along a and 47.6 along c, with a harmonic mean of 28.4.", "The mean plasma frequency is 2.17 eV for the majority spin and 2.41 eV for the minority spin, which add in squares. In these sums the two spins have 0.15 and 0.22 states per eV and atom, with root-mean-square velocities of 5.87 and 5.43 × 10⁵ m/s. With one relaxation time, the current's spin polarisation is 10%, in favour of the minority spin.", "The remaining notes are on the crystal's structure and ground state.", "DFT often gives a metal weak moments that the real one lacks, so this one's may not be real."]}, "run_times": {"this_property": ["r²SCAN single point with band energies, 5 runs (5 atoms, 648 k-points, spin-polarised): from 13 s (bands at 102 k-points) to 18 s (bands at 677 k-points) on 16 vCPUs (AMD EPYC), summing to 76 s.", "BoltzTraP2, band interpolation and Boltzmann transport, 3 runs (5 atoms): from 7 s (7 bands, 102 irreducible k-points) to 10 s (7 bands, 677 irreducible k-points) on 4 vCPUs (AMD EPYC), summing to 27 s.", "Together these used 22 vCPU-minutes."]}}